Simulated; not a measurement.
{"material": "amorphous Ta₄₀Si₃₅Y₂₅ oxynitride with 29% N", "family": "silicate, aluminate and oxynitride glasses", "design": {"Al": 0, "Mg": 0, "Sr": 0, "La": 0, "Y": 25, "Sc": 0, "Ta": 40, "Ti": 0, "nitrogen": 29}, "nominal_atomic_percent": {"Ta": 14.22, "Si": 12.45, "Y": 8.89, "O": 45.75, "N": 18.69}, "method": "One small cell of this glass, which a learned potential quenched from the melt. r²SCAN in the DFT code relaxed the atoms without spin, in a cell whose volume the potential had set, and HSE06 was run on the result. A gap lies between a cell's highest filled and lowest empty levels at Γ, so tail and defect states count. The formation energy is from the elements' crystals and O₂ and N₂ molecules, with no correction. The quench is many orders of magnitude faster than any real melt's, and the glass has no hydrogen or pores, so a deposited film may be denser or lighter. This composition may crystallise, unmix or lose nitrogen when it is really melted.", "check_against_measurements": "None of these values has been checked against measurements.", "atoms_in_the_cell": {"N": 15, "O": 38, "Si": 10, "Ta": 12, "Y": 7}, "shows_crystalline_order": false, "formation_energy_ev_per_atom": -2.54, "r2scan_gap_ev": 2.76, "hse06_gap_ev": 3.624, "relaxation": {"converged": true, "steps": 9, "energy_change_ev": -0.331, "largest_force_left_ev_per_angstrom": 0.066}, "structure_from_the_learned_potential": {"cubic_cell_side_angstrom": 10.382, "positions_angstrom": {"N": [[4.206, 8.455, 3.162], [1.338, 9.048, 1.914], [0.567, 9.12, 7.459], [8.099, 5.845, 3.388], [0.972, 1.59, 3.668], [9.492, 0.335, 1.704], [3.046, 3.42, 4.488], [10.128, 7.372, 9.812], [0.452, 4.167, 5.929], [8.292, 5.417, 0.255], [8.239, 8.03, 8.014], [4.467, 8.007, 10.294], [9.269, 8.532, 3.381], [3.272, 0.001, 8.141], [2.492, 6.671, 0.913]], "O": [[7.225, 0.173, 3.585], [6.017, 4.622, 1.849], [6.21, 0.195, 0.665], [2.03, 1.299, 6.09], [0.86, 2.505, 0.861], [1.368, 4.82, 2.756], [3.465, 2.901, 7.856], [2.963, 5.951, 5.842], [0.362, 6.533, 4.492], [9.317, 0.189, 5.195], [4.563, 8.321, 6.399], [1.276, 1.843, 8.509], [6.022, 6.613, 5.33], [2.374, 8.48, 5.282], [9.649, 4.943, 8.268], [2.646, 7.381, 8.451], [3.691, 5.234, 9.341], [5.373, 1.482, 9.089], [3.576, 3.39, 1.516], [6.308, 3.87, 7.935], [8.255, 5.343, 6.063], [8.195, 1.228, 8.84], [6.294, 4.165, 4.714], [8.664, 2.821, 6.776], [3.678, 10.297, 0.879], [0.654, 4.983, 0.122], [3.38, 0.667, 3.958], [9.689, 9.827, 9.682], [5.602, 2.317, 3.23], [8.892, 3.246, 3.152], [7.949, 8.802, 0.791], [4.104, 5.749, 3.585], [6.03, 9.263, 8.465], [5.922, 6.545, 8.053], [6.304, 1.369, 6.286], [7.381, 8.747, 5.419], [8.02, 2.462, 0.921], [10.251, 6.717, 1.966]], "Si": [[7.186, 5.516, 4.821], [9.717, 5.704, 9.707], [2.62, 1.542, 7.621], [9.759, 8.504, 8.586], [3.366, 6.752, 9.804], [9.376, 4.345, 6.755], [9.495, 6.832, 3.499], [8.278, 9.566, 4.359], [1.174, 5.788, 1.486], [2.429, 1.84, 4.509]], "Ta": [[9.959, 8.705, 1.154], [4.111, 7.326, 4.741], [3.17, 8.493, 1.56], [8.078, 0.526, 0.34], [4.703, 10.09, 9.566], [6.703, 2.1, 7.914], [7.813, 4.357, 1.751], [10.205, 2.035, 2.267], [4.484, 3.878, 3.032], [2.447, 8.789, 7.211], [1.646, 4.934, 4.771], [6.61, 8.023, 7.021]], "Y": [[7.394, 2.208, 4.607], [5.143, 0.282, 2.727], [2.425, 3.355, 10.015], [0.914, 9.704, 4.075], [4.509, 4.857, 7.31], [6.85, 7.283, 9.966], [10.001, 0.971, 7.362]]}}, "structure_relaxed_by_dft": {"cubic_cell_side_angstrom": 10.382, "positions_angstrom": {"N": [[4.162, 8.434, 3.18], [1.322, 9.047, 1.942], [0.56, 9.139, 7.497], [8.13, 5.829, 3.362], [0.977, 1.533, 3.714], [9.442, 0.338, 1.691], [3.042, 3.411, 4.464], [10.158, 7.387, 9.832], [0.448, 4.205, 5.907], [8.313, 5.41, 0.23], [8.225, 8.043, 8.055], [4.448, 8.021, 10.294], [9.263, 8.535, 3.372], [3.269, 0.007, 8.194], [2.499, 6.68, 0.949]], "O": [[7.2, 0.14, 3.627], [6.022, 4.664, 1.775], [6.206, 0.195, 0.653], [2.018, 1.297, 6.122], [0.896, 2.481, 0.86], [1.301, 4.795, 2.745], [3.441, 2.909, 7.895], [2.966, 5.963, 5.848], [0.405, 6.563, 4.445], [9.291, 0.187, 5.195], [4.603, 8.322, 6.403], [1.243, 1.842, 8.51], [6.023, 6.584, 5.346], [2.396, 8.465, 5.346], [9.669, 4.995, 8.25], [2.6, 7.383, 8.479], [3.655, 5.241, 9.351], [5.394, 1.474, 9.028], [3.592, 3.481, 1.528], [6.3, 3.897, 7.845], [8.27, 5.392, 6.035], [8.21, 1.171, 8.764], [6.351, 4.165, 4.605], [8.655, 2.869, 6.771], [3.705, 10.3, 0.911], [0.676, 4.981, 0.12], [3.41, 0.633, 4.032], [9.715, 9.839, 9.722], [5.593, 2.308, 3.202], [8.872, 3.171, 3.017], [7.927, 8.773, 0.764], [4.143, 5.736, 3.612], [6.004, 9.229, 8.468], [5.9, 6.533, 8.075], [6.335, 1.396, 6.274], [7.423, 8.688, 5.436], [7.92, 2.436, 0.788], [10.23, 6.729, 1.924]], "Si": [[7.205, 5.523, 4.782], [9.751, 5.714, 9.714], [2.605, 1.543, 7.657], [9.746, 8.522, 8.629], [3.357, 6.761, 9.841], [9.367, 4.392, 6.744], [9.512, 6.833, 3.471], [8.271, 9.546, 4.374], [1.176, 5.79, 1.496], [2.45, 1.816, 4.529]], "Ta": [[9.9, 8.713, 1.175], [4.109, 7.337, 4.788], [3.135, 8.524, 1.571], [8.066, 0.57, 0.293], [4.757, 10.093, 9.6], [6.724, 2.141, 7.879], [7.797, 4.35, 1.706], [10.268, 1.986, 2.271], [4.5, 3.891, 3.062], [2.423, 8.793, 7.276], [1.651, 4.957, 4.762], [6.602, 7.983, 7.039]], "Y": [[7.43, 2.186, 4.564], [5.146, 0.259, 2.771], [2.418, 3.371, 10.041], [0.947, 9.621, 4.114], [4.49, 4.891, 7.342], [6.829, 7.247, 10.007], [10.0, 1.005, 7.317]]}}, "run_times": ["a learned potential's quench at 7 K/ps in LAMMPS, 4 melts to a run, 4 runs (402 atoms): 5,306 to 5,420 s each on 4 vCPUs (AMD EPYC).", "a learned potential's quench of 6 small cells in LAMMPS (82 atoms): 229 s on 4 vCPUs (AMD EPYC).", "r²SCAN relaxation, 6 runs (81 to 82 atoms): 53 to 113 s each on 16 vCPUs (AMD EPYC, Intel Xeon).", "r²SCAN single point, 6 runs (81 to 82 atoms): 9 to 17 s each on 16 vCPUs (AMD EPYC, Intel Xeon).", "HSE06 single point, 6 runs (81 to 82 atoms): 26 to 46 s each on 16 vCPUs (Intel Xeon)."]}